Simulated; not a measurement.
{"subject": "Diffusion of N along the coincidence interface of Ru(0001) with Si-terminated 3C-SiC(111)", "series": ["Solutes and the host's own atoms diffusing along the coincidence interface of Ru(0001) with Si-terminated 3C-SiC(111), in which the moving element changes", "Diffusion of N along interfaces of Ru (hcp), in which the liner or cap changes"], "method": "Plane-wave PAW r²SCAN, at a cutoff of 510 eV, with no spin–orbit coupling, zero-point energy, tunnelling or entropy. The periodic cell has 156 sites and one defect, 9.4 Å from its images. Its size is fixed, as are the atoms at its second interface, 14.8 Å away through the Ru and 10.3 Å on the other side. The perfect crystal's cell has 96 sites, and meshes that are about as dense. A learned potential proposed the defect's forms and the hops between them, some of several atoms at once, from 4.5 Å into the Ru, where heights are negative, to 1.0 Å beyond the interface. The guest wasn't tried on the sites of the SiC or inside that, where it may lie lower. An optimiser of ours then relaxed on r²SCAN's forces the forms that might be lowest, and the forms and saddles of the lowest routes, aiming at 0.03 eV/Å, on 6 k-points and with a Gaussian smearing of 0.25 eV. Those runs had no spin. Hops in which atoms pass from site to site in a ring round the cell were left out. Each relaxed hop was traced from end to end, in steps that move no atom by more than about 1 Å, so a short one may have no points but its ends and its top. No frequencies were calculated. Each energy is a single point on 31 k-points, with a search for lower electronic states, extrapolated from a smearing of 0.15 eV. There the program solves a few k-points and interpolates to the rest, and the search's trials take a coarser mesh. The other methods are such single points on r²SCAN's deciding structures, on 31 k-points, scaled to their own volume of Ru: PBEsol (480 eV, lengths × 0.9954) and RPBE (480 eV, lengths × 1.0116). Lengths, charges and moments are r²SCAN's. A route is a chain of hops that carries N on without end, at least partly along the named direction, and its migration barrier is its highest point over that defect's lowest form. Each activation energy counts from the lowest state in its own cell, so where the interface binds the mover it can have a higher one than the crystal and still carry more. An activation energy adds the cost of forming that defect from the lowest state of N in the same cell, with the host's atoms taken from or given to the perfect crystal. N was made to travel only as an interstitial.", "known_errors": "In random cases without a gap, a second search, twice as hard and on another potential, changed the easiest direction's value by 0.03 eV on average (2% of the mean value), and by over 0.1 eV in 4 of 32, and the other direction's by 0.02 eV on average (1% of the mean value), and by over 0.1 eV in 3 of 32. In tests, mostly of metals' grain boundaries, a new search in a cell of about twice the area changed the easiest direction's value by 0.15 eV on average (8% of the mean value), and by over 0.1 eV in 7 of 12, and the other direction's by 0.13 eV on average (6% of the mean value), and by over 0.1 eV in 3 of 11. One ordered boundary or interface at 0 K isn't a real one, which is more disordered and has many routes.", "lab_check": "This sort missed its lab check, of activation energies along wires' interfaces. Differences between liners or caps were off by 0.39 eV, or 128% of their measured size. Real liners and caps are often amorphous, and ours are crystals.", "clean_interface": {"method": "r²SCAN", "surface_cells_of_wire_and_partner": [4, 3], "angle_between_their_shortest_lattice_vectors_deg": 30.0, "wire_strain_percent": 0, "partner_principal_strains_percent": [1.4, 1.4], "wire_thickness_A": 14.8, "partner_thickness_A": 10.3, "wire_atoms_in_a_full_layer": 12, "wire_atoms_added_at_the_interface": 0, "wires_outer_layers": [{"atoms": 12, "spacing_from_the_partners_first_layer_A": 2.27}], "pairs_across_the_interface": {"Ru-C": {"shortest_A": 2.71}, "Ru-Si": {"shortest_A": 2.44, "within_3.08_A": {"pairs_per_nm2": 23.7, "mean_A": 2.65}}}, "work_of_separation_J_m2": 4.11, "work_of_parting_one_layer_within_the_wire_J_m2": 5.15, "found_by": "learned potentials' searches over translations and the number of the wire's atoms, with the lowest forms relaxed in r²SCAN. The orientation and termination were chosen, and the interface was kept sharp."}, "in_the_perfect_crystal": [{"defect": "N on a site", "searched": {"PET-MAD": {"starts": 7, "forms": 3}, "r²SCAN": {"forms": 1}}, "forms": [{"form": "A", "N": {"neighbours_A": {"Ru": [1.98, 1.98, 1.98, 1.98, 2.05]}, "next_atom_beyond_those_A": 3.24, "Voronoi_volume_A3": 11.2, "from_the_nearest_Ru_site_A": 1.76, "Bader_charge_e": -1.04}, "over_the_lowest_form_eV": {"r²SCAN": 0.0}}], "lowest_form_over_the_lowest_state_of_N_here_eV": {"r²SCAN": 1.59, "PBEsol": 1.79, "RPBE": 1.47}}, {"defect": "N as an interstitial", "searched": {"PET-MAD": {"starts": 23, "forms": 2, "paths": 15}, "r²SCAN": {"forms": 2, "paths": 2, "further_tops_looked_at": 1}}, "forms": [{"form": "A", "N": {"neighbours_A": {"Ru": [2.01, 2.01, 2.01, 2.01, 2.01, 2.01]}, "next_atom_beyond_those_A": 3.35, "Voronoi_volume_A3": 8.1, "Bader_charge_e": -1.13}, "over_the_lowest_form_eV": {"r²SCAN": 0.0}}], "lowest_form_over_the_lowest_state_of_N_here_eV": {"r²SCAN": 0.0, "PBEsol": 0.0, "RPBE": 0.0}, "main_hops": [{"hop": 1, "between_forms": ["A", "A"], "atoms_that_move_A": [["N", 2.13]], "N_at_the_top": {"neighbours_A": {"Ru": [1.81, 1.82, 1.82]}, "next_atom_beyond_those_A": 2.66, "Voronoi_volume_A3": 9.3, "Bader_charge_e": -0.94}, "top_over_its_two_ends_eV": {"r²SCAN": [1.01, 1.01]}, "top_over_the_lowest_form_eV": {"r²SCAN": 1.01}}], "lowest_route_in_any_direction": {"hops_in_a_repeat": 2, "repeat_A": 4.26, "highest_hop": 1, "migration_barrier_eV": {"r²SCAN": 1.01, "PBEsol": 1.06, "RPBE": 0.88}}}], "at_the_interface": [{"defect": "N on a site", "searched": {"PET-OMAD": {"starts": 20, "forms": 7}, "r²SCAN": {"forms": 1}}, "forms": [{"form": "A", "N": {"height_A": -0.43, "neighbours_A": {"Si": [1.76], "Ru": [1.91, 1.94]}, "next_atom_beyond_those_A": 2.77, "Voronoi_volume_A3": 13.6, "from_the_nearest_Ru_site_A": 1.42, "Bader_charge_e": -1.38}, "over_the_lowest_form_eV": {"r²SCAN": 0.0}}], "lowest_form_over_the_lowest_state_of_N_here_eV": {"r²SCAN": 1.48, "PBEsol": 1.63, "RPBE": 1.38}}, {"defect": "N as an interstitial", "searched": {"PET-MAD": {"starts": 74, "forms": 39, "paths": 1196}, "r²SCAN": {"forms": 4, "paths": 4, "further_tops_looked_at": 30}}, "forms": [{"form": "A", "N": {"height_A": -0.26, "neighbours_A": {"Si": [1.75], "Ru": [1.89, 1.95, 1.98]}, "next_atom_beyond_those_A": 2.69, "Voronoi_volume_A3": 9.9, "Bader_charge_e": -1.43}, "over_the_lowest_form_eV": {"r²SCAN": 0.0}}, {"form": "B", "N": {"height_A": -0.23, "neighbours_A": {"Si": [1.74], "Ru": [1.89, 1.95, 2.01]}, "next_atom_beyond_those_A": 2.67, "Voronoi_volume_A3": 9.9, "Bader_charge_e": -1.44}, "over_the_lowest_form_eV": {"r²SCAN": 0.79}}, {"form": "C", "N": {"height_A": -0.25, "neighbours_A": {"Ru": [1.83, 1.95, 2.09], "Si": [1.84]}, "next_atom_beyond_those_A": 2.4, "Voronoi_volume_A3": 9.6, "Bader_charge_e": -1.37}, "over_the_lowest_form_eV": {"r²SCAN": 1.43}}, {"form": "D", "N": {"height_A": -0.97, "neighbours_A": {"Ru": [1.83, 1.84, 1.84, 2.23]}, "next_atom_beyond_those_A": 2.79, "Voronoi_volume_A3": 10.0, "Bader_charge_e": -0.95}, "over_the_lowest_form_eV": {"r²SCAN": 1.48}}], "lowest_form_over_the_lowest_state_of_N_here_eV": {"r²SCAN": 0.0, "PBEsol": 0.0, "RPBE": 0.0}, "main_hops": [{"hop": 1, "between_forms": ["A", "B"], "atoms_that_move_A": [["N", 1.16]], "N_at_the_top": {"height_A": -0.26, "neighbours_A": {"Si": [1.73], "Ru": [1.85, 1.91]}, "next_atom_beyond_those_A": 2.33, "Voronoi_volume_A3": 10.4, "Bader_charge_e": -1.43}, "top_over_its_two_ends_eV": {"r²SCAN": [0.87, 0.07]}, "top_over_the_lowest_form_eV": {"r²SCAN": 0.87}}, {"hop": 2, "between_forms": ["B", "C"], "atoms_that_move_A": [["N", 1.05]], "N_at_the_top": {"height_A": -0.24, "neighbours_A": {"Si": [1.78], "Ru": [1.82, 1.92]}, "next_atom_beyond_those_A": 2.45, "Voronoi_volume_A3": 10.0, "Bader_charge_e": -1.4}, "top_over_its_two_ends_eV": {"r²SCAN": [0.79, 0.15]}, "top_over_the_lowest_form_eV": {"r²SCAN": 1.58}}, {"hop": 3, "between_forms": ["C", "D"], "atoms_that_move_A": [["N", 0.94]], "N_at_the_top": {"height_A": -0.48, "neighbours_A": {"Ru": [1.82, 1.86, 1.9]}, "next_atom_beyond_those_A": 2.3, "Voronoi_volume_A3": 9.5, "Bader_charge_e": -1.03}, "top_over_its_two_ends_eV": {"r²SCAN": [0.26, 0.21]}, "top_over_the_lowest_form_eV": {"r²SCAN": 1.69}}, {"hop": 4, "between_forms": ["A", "B"], "atoms_that_move_A": [["N", 1.99]], "N_at_the_top": {"height_A": -0.11, "neighbours_A": {"Ru": [1.9, 1.91], "Si": [1.97, 2.17]}, "next_atom_beyond_those_A": 2.48, "Voronoi_volume_A3": 9.3, "Bader_charge_e": -1.34}, "top_over_its_two_ends_eV": {"r²SCAN": [1.87, 1.08]}, "top_over_the_lowest_form_eV": {"r²SCAN": 1.87}}], "lowest_route_along_[2-1-10]": {"hops_in_a_repeat": 6, "repeat_A": {"[2-1-10]": 2.71, "[01-10]": 4.68}, "highest_hop": 4, "migration_barrier_eV": {"r²SCAN": 1.87, "PBEsol": 1.66, "RPBE": 1.69}}, "lowest_route_along_[01-10]": {"hops_in_a_repeat": 6, "repeat_A": {"[2-1-10]": 2.71, "[01-10]": 4.68}, "highest_hop": 4, "migration_barrier_eV": {"r²SCAN": 1.87, "PBEsol": 1.66, "RPBE": 1.69}}}], "result": {"in the perfect crystal": {"carried_in_r²SCAN_by": "N as an interstitial", "activation_energy_eV": {"r²SCAN": 1.01, "PBEsol": 1.06, "RPBE": 0.88}}, "along [2-1-10]": {"carried_in_r²SCAN_by": "N as an interstitial", "activation_energy_eV": {"r²SCAN": 1.87, "PBEsol": 1.66, "RPBE": 1.69}}, "along [01-10]": {"carried_in_r²SCAN_by": "N as an interstitial", "activation_energy_eV": {"r²SCAN": 1.87, "PBEsol": 1.66, "RPBE": 1.69}}, "segregation_energy_eV_negative_if_bound": {"r²SCAN": -1.92, "PBEsol": -1.65, "RPBE": -1.79}, "easiest_top_over_the_lowest_state_in_the_perfect_crystal_eV": {"r²SCAN": -0.05, "PBEsol": 0.0, "RPBE": -0.1}, "easiest_direction_less_the_perfect_crystal_eV": {"r²SCAN": 0.87, "PBEsol": 0.59, "RPBE": 0.81}, "agreement": "The methods agree on the sign. In r²SCAN, PBEsol and RPBE the activation energy is higher along the interface. They span 0.28 eV, or 32% of the largest.", "with_the_segregation_energy_counted": {"about": "That difference plus the segregation energy is the change in the activation energy of the flux of N, while it's dilute and in equilibrium with the perfect crystal. A strongly bound one soon fills its sites, and then gains less.", "easiest_direction_less_the_perfect_crystal_eV": {"r²SCAN": -1.06, "PBEsol": -1.06, "RPBE": -0.97}, "agreement": "The methods agree on the sign. In r²SCAN, PBEsol and RPBE that flux has a lower activation energy along the interface. They span 0.09 eV, or 8% of the largest."}, "log10_rates": {"about": "The common logarithm of (kT/h) exp(−E/kT), per second, with that activation energy as E. The prefactor is assumed, and entropies and correlation are left out, so it may be off by a few powers of ten.", "at_100_C": {"easiest direction": {"r²SCAN": -12.4, "PBEsol": -9.5, "RPBE": -9.9, "spread": 2.9}, "perfect crystal": {"r²SCAN": -0.8, "PBEsol": -1.4, "RPBE": 1.0, "spread": 2.4}}, "at_400_C": {"easiest direction": {"r²SCAN": -0.9, "PBEsol": 0.7, "RPBE": 0.5, "spread": 1.6}, "perfect crystal": {"r²SCAN": 5.6, "PBEsol": 5.2, "RPBE": 6.6, "spread": 1.4}}}}, "structures": {"of": "N as an interstitial, at the interface, relaxed in r²SCAN", "cell_A": [[8.1126, 4.6838, 0.0], [-8.1126, 4.6838, 0.0], [0.0, 0.0, 25.0647]], "interface_at_z_A": 12.53, "symbols": "Ru Ru Ru Ru Si Si Si C C C Ru Ru Ru Ru Si Si Si C C C Ru Ru Ru Ru Si Si Si C C C Ru Ru Ru Ru Ru Ru Ru Ru Ru Ru Ru Ru Ru Ru Ru Ru Ru Ru Ru Ru Ru Ru Ru Ru Si Si Si C C C Si Si Si C C C Si Si Si C C C Ru Ru Ru Ru Ru Ru Ru Ru Ru Ru Ru Ru Ru Ru Ru Ru Ru Ru Ru Ru Ru Ru Ru Ru Si Si Si C C C Si Si Si C C C Si Si Si C C C Ru Ru Ru Ru Ru Ru Ru Ru Ru Ru Ru Ru Ru Ru Ru Ru Ru Ru Ru Ru Ru Ru Ru Ru Si Si Si C C C Si Si Si C C C Si Si Si C C C N", "lowest_form_A": [[-0.41, 3.94, 23.75], [0.94, 1.61, 23.8], [3.64, 1.61, 23.75], [2.3, 3.95, 23.75], [2.74, 1.61, 21.24], [0.05, 0.05, 21.24], [0.04, 3.16, 21.24], [-1.76, 3.17, 21.89], [0.94, 1.61, 21.71], [3.65, 0.05, 21.92], [-3.11, 8.63, 23.75], [-1.76, 6.29, 23.8], [0.94, 6.29, 23.75], [-0.4, 8.64, 23.75], [0.03, 6.3, 21.24], [-2.66, 4.74, 21.24], [-2.66, 7.84, 21.24], [-4.46, 7.85, 21.89], [-1.76, 6.29, 21.71], [0.94, 4.73, 21.92], [2.3, 8.63, 23.75], [3.65, 6.29, 23.8], [6.34, 6.29, 23.75], [5.0, 8.64, 23.75], [5.44, 6.3, 21.24], [2.75, 4.74, 21.24], [2.75, 7.84, 21.24], [0.94, 7.85, 21.89], [3.65, 6.29, 21.71], [6.35, 4.73, 21.92], [0.93, 0.03, 0.76], [-0.43, 2.39, 0.76], [2.29, 2.39, 0.76], [3.63, 0.04, 0.77], [-0.44, 3.94, 2.88], [0.92, 1.6, 2.9], [3.62, 1.6, 2.88], [2.27, 3.95, 2.88], [-0.46, 2.39, 5.02], [0.9, 0.04, 5.0], [3.6, 0.04, 5.03], [2.26, 2.39, 5.02], [0.88, 1.6, 7.14], [-0.48, 3.95, 7.15], [2.23, 3.94, 7.16], [3.6, 1.6, 7.13], [-0.48, 2.39, 9.25], [0.86, 0.04, 9.21], [3.57, 0.04, 9.28], [2.24, 2.37, 9.26], [0.85, 1.73, 11.33], [-0.46, 3.9, 11.35], [2.22, 3.96, 11.35], [3.55, 1.62, 11.34], [2.86, 1.63, 13.71], [-2.64, 4.68, 13.66], [0.09, 3.2, 13.7], [-1.71, 3.17, 14.37], [1.04, 1.66, 14.38], [3.7, 0.05, 14.39], [3.69, 0.05, 16.25], [-1.72, 3.17, 16.23], [1.01, 1.64, 16.26], [-0.81, 1.62, 16.86], [1.88, 0.06, 16.87], [1.9, 3.18, 16.88], [1.87, 3.17, 18.75], [-0.83, 1.61, 18.74], [1.87, 0.06, 18.74], [0.05, 0.03, 19.34], [0.06, 3.19, 19.34], [2.79, 1.61, 19.35], [-1.77, 4.72, 0.76], [-3.14, 7.08, 0.76], [-0.41, 7.08, 0.76], [0.93, 4.73, 0.76], [-3.14, 8.63, 2.88], [-1.79, 6.29, 2.89], [0.91, 6.29, 2.88], [-0.44, 8.63, 2.89], [-3.16, 7.07, 5.0], [-1.81, 4.72, 5.01], [0.9, 4.72, 5.02], [-0.45, 7.06, 5.02], [-1.82, 6.28, 7.15], [-3.19, 8.63, 7.15], [-0.48, 8.62, 7.14], [0.89, 6.28, 7.13], [-3.17, 7.06, 9.26], [-1.85, 4.72, 9.28], [0.86, 4.71, 9.24], [-0.48, 7.04, 9.26], [-1.85, 6.28, 11.44], [-3.17, 8.59, 11.34], [-0.63, 8.55, 11.25], [0.82, 6.23, 11.33], [0.15, 6.29, 13.69], [-5.34, 9.37, 13.66], [-2.62, 7.91, 13.66], [-4.39, 7.87, 14.38], [-1.71, 6.29, 14.22], [1.0, 4.73, 14.38], [0.99, 4.73, 16.25], [-4.41, 7.86, 16.24], [-1.72, 6.29, 16.18], [-3.51, 6.3, 16.84], [-0.83, 4.75, 16.83], [-0.82, 7.84, 16.84], [-0.84, 7.85, 18.73], [-3.53, 6.3, 18.73], [-0.84, 4.74, 18.72], [-2.65, 4.72, 19.34], [-2.65, 7.87, 19.34], [0.08, 6.29, 19.34], [3.64, 4.72, 0.76], [2.27, 7.08, 0.76], [4.99, 7.08, 0.76], [6.34, 4.73, 0.77], [2.27, 8.63, 2.89], [3.62, 6.29, 2.89], [6.32, 6.29, 2.88], [4.97, 8.63, 2.88], [2.25, 7.07, 5.02], [3.6, 4.72, 5.01], [6.3, 4.72, 5.03], [4.95, 7.07, 5.01], [3.58, 6.29, 7.16], [2.24, 8.62, 7.15], [4.93, 8.62, 7.16], [6.29, 6.29, 7.13], [2.23, 7.06, 9.3], [3.56, 4.73, 9.28], [6.25, 4.74, 9.24], [4.91, 7.06, 9.25], [3.56, 6.29, 11.45], [2.28, 8.57, 11.38], [4.93, 8.64, 11.35], [6.2, 6.3, 11.3], [5.57, 6.3, 13.65], [0.18, 9.41, 13.95], [2.78, 7.9, 13.7], [1.02, 7.82, 14.44], [3.72, 6.29, 14.22], [6.46, 4.74, 14.36], [6.41, 4.74, 16.24], [1.0, 7.84, 16.28], [3.69, 6.29, 16.18], [1.91, 6.28, 16.86], [4.6, 4.75, 16.84], [4.58, 7.84, 16.84], [4.57, 7.85, 18.73], [1.88, 6.29, 18.74], [4.57, 4.74, 18.73], [2.77, 4.72, 19.35], [2.76, 7.87, 19.35], [5.49, 6.29, 19.34], [0.71, 0.03, 12.28]], "top_of_the_easiest_route_A": [[-0.41, 3.94, 23.75], [0.94, 1.61, 23.8], [3.64, 1.61, 23.75], [2.3, 3.95, 23.75], [2.74, 1.61, 21.24], [0.05, 0.05, 21.24], [0.04, 3.16, 21.24], [-1.76, 3.17, 21.89], [0.94, 1.61, 21.71], [3.65, 0.05, 21.92], [-3.11, 8.63, 23.75], [-1.76, 6.29, 23.8], [0.94, 6.29, 23.75], [-0.4, 8.64, 23.75], [0.03, 6.3, 21.24], [-2.66, 4.74, 21.24], [-2.66, 7.84, 21.24], [-4.46, 7.85, 21.89], [-1.76, 6.29, 21.71], [0.94, 4.73, 21.92], [2.3, 8.63, 23.75], [3.65, 6.29, 23.8], [6.34, 6.29, 23.75], [5.0, 8.64, 23.75], [5.44, 6.3, 21.24], [2.75, 4.74, 21.24], [2.75, 7.84, 21.24], [0.94, 7.85, 21.89], [3.65, 6.29, 21.71], [6.35, 4.73, 21.92], [0.95, 0.04, 0.76], [-0.42, 2.39, 0.76], [2.31, 2.4, 0.76], [3.65, 0.05, 0.76], [-0.4, 3.95, 2.88], [0.95, 1.61, 2.9], [3.66, 1.61, 2.88], [2.3, 3.96, 2.88], [-0.4, 2.4, 5.01], [0.95, 0.05, 5.01], [3.66, 0.05, 5.03], [2.31, 2.4, 5.02], [0.96, 1.62, 7.14], [-0.4, 3.98, 7.15], [2.32, 3.96, 7.15], [3.68, 1.62, 7.14], [-0.42, 2.42, 9.21], [0.97, 0.05, 9.23], [3.68, 0.05, 9.25], [2.33, 2.41, 9.22], [0.96, 1.78, 11.25], [-0.36, 3.91, 11.35], [2.35, 4.01, 11.33], [3.61, 1.61, 11.33], [2.66, 1.52, 13.79], [-2.71, 4.68, 13.67], [0.0, 3.2, 13.72], [-1.79, 3.16, 14.37], [0.87, 1.65, 14.44], [3.63, 0.02, 14.4], [3.63, 0.03, 16.26], [-1.78, 3.16, 16.24], [0.91, 1.63, 16.28], [-0.89, 1.6, 16.88], [1.82, 0.05, 16.86], [1.83, 3.17, 16.87], [1.84, 3.17, 18.74], [-0.87, 1.6, 18.75], [1.83, 0.05, 18.74], [0.02, 0.03, 19.35], [0.03, 3.18, 19.35], [2.76, 1.6, 19.34], [-1.76, 4.72, 0.76], [-3.12, 7.08, 0.76], [-0.4, 7.08, 0.76], [0.95, 4.73, 0.76], [-3.1, 8.64, 2.88], [-1.75, 6.3, 2.89], [0.95, 6.3, 2.88], [-0.4, 8.64, 2.88], [-3.1, 7.08, 5.01], [-1.75, 4.74, 5.01], [0.95, 4.74, 5.02], [-0.4, 7.08, 5.02], [-1.74, 6.31, 7.17], [-3.09, 8.64, 7.16], [-0.4, 8.63, 7.16], [0.95, 6.3, 7.14], [-3.08, 7.08, 9.29], [-1.74, 4.76, 9.28], [0.96, 4.74, 9.25], [-0.38, 7.09, 9.3], [-1.72, 6.32, 11.46], [-3.04, 8.6, 11.34], [-0.34, 8.73, 11.37], [0.93, 6.28, 11.34], [0.09, 6.29, 13.66], [-5.41, 9.34, 13.66], [-2.71, 7.88, 13.67], [-4.5, 7.81, 14.35], [-1.77, 6.28, 14.21], [0.93, 4.73, 14.38], [0.93, 4.73, 16.24], [-4.49, 7.84, 16.23], [-1.77, 6.28, 16.17], [-3.56, 6.28, 16.83], [-0.88, 4.74, 16.83], [-0.87, 7.83, 16.84], [-0.87, 7.84, 18.73], [-3.56, 6.29, 18.72], [-0.87, 4.74, 18.72], [-2.68, 4.71, 19.34], [-2.68, 7.86, 19.34], [0.06, 6.28, 19.34], [3.65, 4.72, 0.76], [2.29, 7.08, 0.76], [5.01, 7.08, 0.76], [6.36, 4.73, 0.77], [2.3, 8.64, 2.88], [3.66, 6.3, 2.89], [6.36, 6.29, 2.88], [5.01, 8.64, 2.88], [2.31, 7.08, 5.01], [3.66, 4.73, 5.01], [6.36, 4.73, 5.03], [5.01, 7.08, 5.01], [3.67, 6.3, 7.15], [2.32, 8.64, 7.15], [5.02, 8.64, 7.15], [6.36, 6.29, 7.14], [2.32, 7.05, 9.24], [3.68, 4.75, 9.27], [6.39, 4.75, 9.28], [5.01, 7.07, 9.26], [3.69, 6.27, 11.44], [2.48, 8.5, 11.32], [5.08, 8.69, 11.34], [6.34, 6.31, 11.34], [5.5, 6.27, 13.67], [0.05, 9.41, 13.77], [2.73, 7.86, 13.7], [0.95, 7.85, 14.38], [3.65, 6.26, 14.23], [6.34, 4.71, 14.39], [6.34, 4.72, 16.25], [0.94, 7.85, 16.24], [3.64, 6.28, 16.18], [1.85, 6.29, 16.84], [4.53, 4.72, 16.84], [4.53, 7.83, 16.84], [4.54, 7.84, 18.73], [1.85, 6.29, 18.73], [4.53, 4.73, 18.73], [2.73, 4.72, 19.35], [2.73, 7.86, 19.35], [5.45, 6.28, 19.35], [1.7, 0.47, 12.43]]}, "run_times": ["search for forms and paths on the learned potential PET-OMAD, 2 runs (156 atoms): 2 to 130 s each on 8 vCPUs (Intel Xeon).", "search for forms and paths on the learned potential PET-MAD (157 atoms): 6,676 s on 16 vCPUs (AMD EPYC).", "r²SCAN relaxations of forms, paths and saddles in the DFT code, 35 runs (96 to 157 atoms): 153 to 3,940 s each on 8 vCPUs (AMD EPYC, AMD EPYC 9755, Intel Xeon, Intel Xeon Platinum 8259CL).", "r²SCAN single point, with a search for lower electronic states, in the DFT code, 10 runs (156 to 157 atoms): 48 to 75 s each on one H100.", "PBEsol stresses of the perfect crystal, for its lattice, in the DFT code (2 atoms): 13 s on 16 vCPUs (AMD EPYC).", "PBEsol single point, with a search for lower electronic states, in the DFT code, 4 runs (156 to 157 atoms): 25 to 35 s each on one H100.", "RPBE stresses of the perfect crystal, for its lattice, in the DFT code (2 atoms): 13 s on 16 vCPUs (AMD EPYC).", "RPBE single point, with a search for lower electronic states, in the DFT code, 4 runs (156 to 157 atoms): 28 to 33 s each on one H100.", "search for forms and paths on the learned potential PET-MAD, 19 runs (96 to 157 atoms): 2 to 2,689 s each on 8 vCPUs (AMD EPYC, Intel Xeon).", "r²SCAN single point, with a search for lower electronic states, in the DFT code, 4 runs (96 to 97 atoms): 584 to 807 s each on 8 vCPUs (AMD EPYC).", "PBEsol single point, with a search for lower electronic states, in the DFT code, 4 runs (96 to 97 atoms): 351 to 420 s each on 8 vCPUs (AMD EPYC).", "RPBE single point, with a search for lower electronic states, in the DFT code, 4 runs (96 to 97 atoms): 338 to 365 s each on 8 vCPUs (AMD EPYC)."]}